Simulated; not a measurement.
{"material": "R-3c Ni₃C(01-12) on R-3c Ga₂O₃(10-11)", "family": "metals on semiconductors and insulators", "design": {"substrate": "Ga2O3 R-3c", "film": "Ni3C", "fit": 1}, "method": "One abrupt interface between two stoichiometric slabs in vacuum, at 0 K, with the film strained to the substrate. Indices are on the axes of each space group's standard setting. Each crystal was relaxed beforehand in r²SCAN+rVV10 in VASP. The learned potential PET-MAD ranked its faces and endings, and with D3 chose the arrangement, and but for magnetic metals and some other magnets set the film's thinning and inner displacements and each slab's far face, which DFT holds as they are. r²SCAN+rVV10 in our DFT code (PAW, 480 eV, dipole correction) relaxed up to 6 Å on each side of the interface, and the same atoms of each slab alone, for up to three pairs of endings. The values are those of the pair with the highest work of separation less the cost of its two cuts, which is the potential's less what the bare slabs gain in DFT. Band edges are those of the unstrained bulk crystals in HSE06, plus any spin–orbit shift from r²SCAN in VASP, lined up by the atoms' potentials in each slab's middle, and followed to the interface along any field there.", "check_against_measurements": {"summary": "The barriers were compared with published measurements on 249 pairs, whatever face was measured and with a pair's two barriers related by its measured gap, and were 0.45 eV off for electrons and 0.53 for holes (root mean square), with the largest misses on wide gaps. Their differences between two substrates under one metal beat predicting none, though for electrons only narrowly without the gaps of over 5 eV, but those between two metals on one substrate didn't: they were 0.44 eV off against 0.38, though 70% of those measured at 0.2 eV or more had the right sign. The works were compared with those of 62 pairs, mostly from liquid drops on ceramics or glass and then raised by 28% (the median by which the solid metals' calculated surface energies exceed their liquids' measured surface tensions), and were 0.76 J/m² too high on average, most of all on nitrides, SiC and diamond, and their differences were worse than predicting none (1.04 against 0.54 J/m²). The dipole is unchecked. Where two metals' barriers were calculated to differ by 0.65 eV or more, the measured difference was typically a third of that, so a ranking of metals is the calculation's, and may not hold in real contacts. The 25 electron barriers that were calculated at 0.6 eV or less, with 1.5 eV or more for holes, were 0.5 eV too low on average. About a fifth of the library was added after this comparison: most of its magnets, ordered alloys and semimetals, every crystal of over 24 atoms, and those with Pr, Nd or a noble gas. Eleven electron barriers with those metals, seven of them Cr's, were then 0.77 eV off, or 0.43 without Cr on BN, which was 2.2 eV too low. Three more were stopped unfinished.", "properties": {"electron barrier": {"bar": "missed, with an error in a change of substrate of 0.63 eV, against a bar of 0.40 and 1.31 for predicting no change", "least_change_taken_as_resolved": "0.65 eV"}, "hole barrier": {"bar": "missed, with an error in a change of substrate of 0.80 eV, against a bar of 0.40 and 1.71 for predicting no change", "least_change_taken_as_resolved": "0.8 eV"}}, "failed": {"a barrier's change between two metals on one substrate": "an error of 0.44 eV, against a bar of 0.40 and 0.38 for predicting no change", "work of separation": "an error in a change of 1.04 J/m², against a bar of 0.45 and 0.54 for predicting no change"}}, "known_limit": "Against measurements of liquid metals on crystals with a gap, this method's works of separation did worse than predicting no change. They are those of ideal, clean faces, and can be many times the measured ones, above all on diamond, SiC and nitrides. Our DFT code often warns that a k-mesh, which is shifted off Γ, lacks the crystal's symmetry. For 107 bulk crystals with that warning, the HSE06 gaps were within 0.1 eV of VASP's. Its effect on the slabs is untested.", "warnings": ["Nothing tests how far the two crystals would react in time, or whether this interface could be grown. Other faces, endings or oxygen contents can give very different values."], "caution": "Some of these results are doubtful; see the notes after them.", "substrate": {"formula": "Ga2O3", "space_group": "R-3c", "lattice_lengths_A": [4.985, 4.985, 13.421], "face": "(10-11)", "cells_in_the_ending": 1, "outer_planes_before_relaxing": "O, Ga at 0.4 Å, O at 0.8 Å, Ga at 1.2 Å", "on_the_relaxed_bare_face": "each element's outermost atom lies at a depth of 0.0 Å for O and 0.7 Å for Ga", "hse06_gap_eV": 4.63, "r2scan_rvv10_gap_without_spin_orbit_coupling_eV": 3.53, "spin_orbit_coupling_included": true, "bare_ionisation_energy_eV": 9.12, "bare_electron_affinity_eV": 4.48}, "film": {"formula": "Ni3C", "space_group": "R-3c", "lattice_lengths_A": [4.548, 4.548, 12.779], "face": "(01-12)", "cells_in_the_ending": 1, "outer_planes_before_relaxing": "Ni₂, Ni₂ at 1.1 Å, C₂ at 1.7 Å, Ni₂ at 2.3 Å", "on_the_relaxed_bare_face": "each element's outermost atom lies at a depth of 0.0 Å for Ni and 1.5 Å for C", "note": "The lattice lengths are the unstrained crystal's, and the bare levels the strained film's.", "bare_work_function_eV": 4.58}, "fit": "2 cells of Ni₃C(01-12) on 2 of Ga₂O₃(10-11), with [01-1-1] along [1-210], in 46.9 Å² and 154 atoms; the film is strained by +3.3% and −0.4% in the plane and −1.0% along its normal", "values": {"electron_barrier_eV": 1.13, "hole_barrier_eV": 3.51, "work_of_separation_J_per_m2": 2.25, "shortest_distance_across_A": 1.86, "interface_dipole_eV": -1.02}, "standard_errors": {}, "definitions": {"electron_barrier_eV": "The substrate's conduction edge less the Fermi level.", "hole_barrier_eV": "The Fermi level less the substrate's valence edge.", "work_of_separation_J_per_m2": "The energy to part the interface into two relaxed slabs, with the film still strained.", "shortest_distance_across_A": "The shortest distance between an atom of the substrate and one of the film.", "interface_dipole_eV": "How far joining raises the film's levels against the substrate's, from where a common vacuum level puts them."}, "search": ["the learned potential PET-MAD, with D3's dispersion, relaxed 32 placings of 2 pairs of endings, and has a work of separation of 2.40 J/m² for this one", "Ga₂O₃ ends, before relaxing and in one cell of its face, in O, Ga at 0.4 Å, O at 0.8 Å, Ga at 1.2 Å", "Ni₃C ends, before relaxing and in one cell of its face, in Ni₂, Ni₂ at 1.1 Å, C₂ at 1.7 Å, Ni₂ at 2.3 Å"], "other_endings": ["in the same DFT with Ni₃C ending in Ni₂, C₂ at 0.6 Å, Ni₂ at 1.2 Å, Ni₂ at 2.3 Å, which ranks 1.05 J/m² behind: electron barrier 1.43 eV, hole barrier 3.21 eV, dipole −0.95 eV and work of separation 1.19 J/m², with a bare work function of 4.96 eV for Ni₃C and Ni–O nearest across (its joined cell's furthest atom, of O, moved 0.31 Å)"], "bonding": "shortest distance across 1.86 Å (Ni–O, the film's atom first); contacts within 1.17 times their covalent radii and 0.7 Å of both atoms' shortest: Ni–O 14.9 per nm² at 1.86–2.22 Å, Ni–Ga 8.5 per nm² at 2.42–2.84 Å", "structure": {"cell_A": [[4.985, 0.0, 0.0], [0.0, 9.399, 0.0], [0.0, 0.0, 44.8]], "symbols": "O Ga O Ga O O Ga O Ga O O Ga O Ga O O Ga O Ga O O Ga O Ga O O Ga O Ga O O Ga O Ga O O Ga O Ga O O Ga O Ga O O Ga O Ga O O Ga O Ga O O Ga O Ga O O Ga O Ga O O Ga O Ga O O Ga O Ga O O Ga O Ga O O Ga O Ga O O Ga O Ga O Ni Ni C C Ni Ni Ni Ni Ni Ni C C Ni Ni Ni Ni Ni Ni C C Ni Ni Ni Ni Ni Ni C C Ni Ni Ni Ni Ni Ni C C Ni Ni Ni Ni Ni Ni C C Ni Ni Ni Ni Ni Ni C C Ni Ni Ni Ni Ni Ni C C Ni Ni Ni Ni", "substrate_atoms": 90, "positions_from_the_learned_potential_A": [[1.04, 4.53, 6.81], [2.55, 3.93, 7.56], [3.79, 2.56, 7.66], [2.79, 0.97, 8.02], [0.96, 0.72, 8.3], [1.71, 3.15, 9.12], [0.03, 2.32, 9.22], [3.58, 0.95, 9.78], [2.49, 4.29, 10.37], [4.25, 3.58, 10.56], [0.78, 1.32, 11.03], [2.5, 0.6, 11.38], [1.49, 3.94, 11.9], [0.0, 2.58, 12.28], [3.25, 1.84, 12.65], [4.23, 4.33, 13.09], [2.49, 3.58, 13.46], [0.98, 2.24, 13.9], [2.49, 0.89, 14.33], [4.23, 0.15, 14.71], [3.25, 2.64, 15.14], [0.0, 1.89, 15.52], [1.51, 0.55, 15.95], [2.49, 3.9, 16.39], [0.76, 3.16, 16.76], [4.23, 0.95, 17.2], [2.49, 0.21, 17.58], [3.47, 3.56, 18.01], [0.0, 2.22, 18.44], [1.74, 1.47, 18.82], [0.76, 3.96, 19.25], [2.49, 3.24, 19.62], [4.0, 1.88, 20.09], [2.48, 0.54, 20.45], [3.26, 4.44, 20.89], [1.71, 2.26, 21.35], [4.97, 1.5, 21.71], [3.48, 0.16, 22.06], [2.48, 3.49, 22.58], [4.18, 2.72, 23.06], [0.74, 0.58, 23.39], [0.0, 4.44, 23.52], [1.47, 3.32, 24.24], [0.27, 1.83, 24.76], [3.01, 0.67, 25.04], [3.53, 9.23, 6.81], [0.05, 8.63, 7.56], [1.29, 7.26, 7.66], [0.3, 5.67, 8.02], [3.45, 5.42, 8.3], [4.2, 7.85, 9.12], [2.52, 7.02, 9.22], [1.09, 5.65, 9.78], [4.98, 8.99, 10.37], [1.75, 8.27, 10.56], [3.27, 6.02, 11.03], [0.01, 5.3, 11.38], [3.98, 8.64, 11.9], [2.49, 7.28, 12.28], [0.76, 6.54, 12.65], [1.74, 9.03, 13.09], [0.0, 8.28, 13.46], [3.47, 6.94, 13.9], [0.0, 5.59, 14.33], [1.74, 4.85, 14.71], [0.76, 7.34, 15.14], [2.49, 6.59, 15.52], [4.01, 5.25, 15.95], [0.0, 8.6, 16.39], [3.25, 7.86, 16.76], [1.74, 5.65, 17.2], [0.0, 4.91, 17.58], [0.98, 8.26, 18.01], [2.49, 6.92, 18.44], [4.23, 6.17, 18.82], [3.25, 8.66, 19.25], [0.0, 7.93, 19.62], [1.51, 6.58, 20.07], [4.96, 5.24, 20.44], [0.77, 9.18, 20.88], [4.2, 6.96, 21.31], [2.46, 6.24, 21.71], [0.98, 4.88, 22.04], [4.97, 8.19, 22.54], [1.66, 7.47, 22.97], [3.24, 5.24, 23.29], [2.48, 9.09, 23.54], [4.0, 7.86, 24.18], [3.21, 6.29, 24.88], [4.94, 5.33, 25.19], [4.21, 7.07, 37.99], [1.71, 6.25, 37.98], [0.08, 5.46, 37.7], [2.57, 3.16, 37.7], [0.98, 3.93, 37.18], [3.47, 4.69, 37.18], [2.8, 7.07, 35.97], [0.3, 6.26, 35.97], [2.16, 4.72, 34.91], [4.66, 3.91, 34.91], [3.05, 3.15, 34.33], [0.55, 5.48, 34.33], [3.93, 6.27, 33.76], [1.44, 7.06, 33.76], [0.8, 4.68, 32.68], [3.28, 3.95, 32.68], [0.13, 7.06, 31.59], [2.62, 6.27, 31.59], [1.02, 5.5, 31.02], [3.51, 3.15, 31.04], [1.9, 3.92, 30.48], [4.39, 4.73, 30.48], [3.74, 7.07, 29.33], [1.25, 6.29, 29.34], [3.07, 4.73, 28.34], [0.58, 3.95, 28.35], [3.95, 3.14, 27.79], [1.5, 5.45, 27.65], [4.85, 6.29, 27.17], [2.38, 7.02, 27.06], [1.7, 4.63, 26.01], [4.16, 3.89, 26.19], [4.21, 2.37, 37.99], [1.71, 1.55, 37.98], [0.08, 0.76, 37.7], [2.57, 7.86, 37.7], [0.98, 8.63, 37.18], [3.47, 9.39, 37.18], [2.8, 2.37, 35.97], [0.3, 1.56, 35.97], [2.16, 0.02, 34.91], [4.66, 8.61, 34.91], [3.05, 7.85, 34.33], [0.55, 0.78, 34.33], [3.93, 1.57, 33.76], [1.44, 2.36, 33.76], [0.8, 9.38, 32.68], [3.28, 8.65, 32.68], [0.13, 2.36, 31.59], [2.62, 1.57, 31.59], [1.02, 0.78, 31.04], [3.51, 7.83, 31.01], [1.9, 8.61, 30.45], [4.4, 9.4, 30.47], [3.76, 2.29, 29.42], [1.24, 1.63, 29.42], [3.09, 0.02, 28.32], [0.6, 8.6, 28.23], [3.96, 7.88, 27.63], [1.47, 0.82, 27.79], [4.87, 1.62, 27.16], [2.31, 2.44, 27.29], [1.63, 0.11, 26.16], [4.09, 8.78, 26.03]], "relaxed_positions_A": [[1.04, 4.53, 6.81], [2.55, 3.93, 7.56], [3.79, 2.56, 7.66], [2.79, 0.97, 8.02], [0.96, 0.72, 8.3], [1.71, 3.15, 9.12], [0.03, 2.32, 9.22], [3.58, 0.95, 9.78], [2.49, 4.29, 10.37], [4.25, 3.58, 10.56], [0.78, 1.32, 11.03], [2.5, 0.6, 11.38], [1.49, 3.94, 11.9], [0.0, 2.58, 12.28], [3.25, 1.84, 12.65], [4.23, 4.33, 13.09], [2.49, 3.58, 13.46], [0.98, 2.24, 13.9], [2.49, 0.89, 14.33], [4.23, 0.15, 14.71], [3.25, 2.64, 15.14], [0.0, 1.89, 15.52], [1.51, 0.55, 15.95], [2.49, 3.9, 16.39], [0.76, 3.16, 16.76], [4.23, 0.95, 17.2], [2.49, 0.21, 17.58], [3.47, 3.56, 18.01], [0.0, 2.22, 18.44], [1.74, 1.47, 18.82], [0.76, 3.96, 19.25], [2.49, 3.23, 19.64], [4.01, 1.88, 20.08], [2.48, 0.54, 20.46], [3.26, 4.46, 20.87], [1.72, 2.27, 21.34], [4.97, 1.5, 21.72], [3.49, 0.16, 22.05], [2.48, 3.49, 22.6], [4.18, 2.73, 23.04], [0.76, 0.58, 23.38], [0.0, 4.43, 23.54], [1.46, 3.32, 24.25], [0.29, 1.8, 24.81], [3.02, 0.64, 25.05], [3.53, 9.23, 6.81], [0.05, 8.63, 7.56], [1.29, 7.26, 7.66], [0.3, 5.67, 8.02], [3.45, 5.42, 8.3], [4.2, 7.85, 9.12], [2.52, 7.02, 9.22], [1.09, 5.65, 9.78], [4.98, 8.99, 10.37], [1.75, 8.27, 10.56], [3.27, 6.02, 11.03], [0.01, 5.3, 11.38], [3.98, 8.64, 11.9], [2.49, 7.28, 12.28], [0.76, 6.54, 12.65], [1.74, 9.03, 13.09], [0.0, 8.28, 13.46], [3.47, 6.94, 13.9], [0.0, 5.59, 14.33], [1.74, 4.85, 14.71], [0.76, 7.34, 15.14], [2.49, 6.59, 15.52], [4.01, 5.25, 15.95], [0.0, 8.6, 16.39], [3.25, 7.86, 16.76], [1.74, 5.65, 17.2], [0.0, 4.91, 17.58], [0.98, 8.26, 18.01], [2.49, 6.92, 18.44], [4.23, 6.17, 18.82], [3.25, 8.66, 19.25], [0.0, 7.93, 19.63], [1.51, 6.58, 20.07], [4.96, 5.24, 20.46], [0.76, 9.19, 20.87], [4.2, 6.96, 21.3], [2.47, 6.23, 21.72], [0.98, 4.88, 22.05], [4.98, 8.18, 22.55], [1.67, 7.48, 22.94], [3.25, 5.24, 23.29], [2.49, 9.08, 23.56], [4.0, 7.84, 24.15], [3.2, 6.29, 24.91], [4.94, 5.33, 25.2], [4.22, 7.08, 38.03], [1.73, 6.26, 38.02], [0.1, 5.47, 37.74], [2.59, 3.18, 37.74], [0.99, 3.94, 37.21], [3.49, 4.7, 37.21], [2.82, 7.08, 36.01], [0.32, 6.27, 36.01], [2.18, 4.73, 34.95], [4.68, 3.92, 34.95], [3.07, 3.16, 34.37], [0.57, 5.49, 34.37], [3.95, 6.28, 33.8], [1.46, 7.07, 33.8], [0.82, 4.69, 32.72], [3.3, 3.97, 32.72], [0.15, 7.07, 31.63], [2.64, 6.28, 31.63], [1.04, 5.52, 31.05], [3.53, 3.16, 31.08], [1.92, 3.93, 30.52], [4.41, 4.74, 30.51], [3.76, 7.07, 29.36], [1.26, 6.29, 29.36], [3.1, 4.73, 28.37], [0.6, 3.99, 28.38], [3.99, 3.13, 27.82], [1.54, 5.48, 27.66], [4.93, 6.37, 27.16], [2.42, 7.05, 27.1], [1.72, 4.61, 26.03], [4.18, 3.91, 26.24], [4.22, 2.38, 38.03], [1.73, 1.56, 38.02], [0.1, 0.77, 37.74], [2.59, 7.88, 37.74], [0.99, 8.64, 37.21], [3.49, 9.4, 37.21], [2.82, 2.38, 36.01], [0.32, 1.58, 36.01], [2.18, 0.03, 34.95], [4.68, 8.62, 34.95], [3.07, 7.86, 34.37], [0.57, 0.79, 34.37], [3.95, 1.58, 33.8], [1.46, 2.37, 33.8], [0.82, 9.39, 32.72], [3.3, 8.67, 32.72], [0.15, 2.37, 31.63], [2.64, 1.58, 31.63], [1.04, 0.8, 31.08], [3.52, 7.84, 31.05], [1.91, 8.62, 30.5], [4.42, 9.42, 30.53], [3.78, 2.32, 29.45], [1.25, 1.64, 29.45], [3.13, 0.04, 28.37], [0.63, 8.64, 28.31], [4.0, 7.91, 27.7], [1.51, 0.84, 27.82], [4.9, 1.61, 27.19], [2.36, 2.43, 27.31], [1.66, 0.09, 26.21], [4.11, 8.75, 26.08]], "largest_force_eV_per_A": 0.039}, "notes_on_the_results": {"warnings": ["The crystals have begun to react or mix, and the values include that. These atoms have lost at least half of their shortest bonds to their own crystal, and are bonded to the other: 1 O of Ga₂O₃ (from Ga to Ni)."]}, "run_times": ["structure search with the learned potential PET-MAD and D3 (154 atoms): 304 s on 16 vCPUs (Intel Xeon).", "r²SCAN+rVV10 potentials and edges of a bulk crystal in our DFT code (10 atoms): 5 s on 16 vCPUs (AMD EPYC).", "HSE06 band edges of a bulk crystal in our DFT code (10 atoms): 7 s on 16 vCPUs (AMD EPYC).", "r²SCAN+rVV10 relaxation of a slab in our DFT code, 5 runs (64 to 154 atoms): 62 to 446 s each on 16 vCPUs (AMD EPYC, Intel Xeon).", "r²SCAN+rVV10 single point of a slab in our DFT code, 2 runs (154 atoms): 216 to 312 s each on 60 vCPUs (Intel Xeon).", "r²SCAN+rVV10 single point of a slab in our DFT code, 3 runs (64 to 90 atoms): 83 to 126 s each on 16 vCPUs (AMD EPYC, Intel Xeon)."]}